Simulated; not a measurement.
{"series": "Wet etching by F⁻, with 6 further water molecules: SiF₃ bound to N", "what_changes": "the group that leaves", "about": "These values are gathered from the members' own records, and the series may have further members that aren't given here. A pair of members is compared in the methods that have both. The methods disagree on it if two put it in opposite orders, each by more than any stated margin, and it's otherwise too close to tell if one is within that margin. Signs are counted likewise. A percentage is null where the mean size is within the margin. Agreement between methods doesn't show that they're right.", "quantities": [{"quantity": "the free-energy barrier at 25 °C, in kJ/mol, as the largest rise from the separate reactants, their complex or an intermediate", "methods_and_checks": ["Each cluster is a free molecule, whose name gives the bond that breaks after a dash, or as atoms 1 and 2 of its SMILES, and one step's rate isn't a film's etch rate. The functionals' values are def2-TZVPD single points by PySCF 2.15.1, in SMD water unless another continuum is named, on B3LYP-D4's structures, which a learned potential proposed, and with B3LYP-D4's vibrations. Any CCSD(T) is Psi4 1.11's DLPNO, with MP2's correction to the basis limit and ωB97M-V's solvation. The separate reactants are the cluster alone, and the etchant with its waters, each at 1 mol/L but for water, which is pure. Every method's barrier is along the path whose top is the lowest found by ωB97M-V, though it may start from a minimum beside that path, and every method's highest free energy is on that same path, which needn't be the lowest by the other methods. These calculations missed their check against measurements. ωB97M-V's barriers are 13 kJ/mol (17%) off on average for molecules in water, and order 49 of 53 clearly different pairs rightly, but its differences are about as far off as the measured ones are large. Against films' etch rates it's 27 kJ/mol (30%) off for Si, Ge and their compounds, and 44 (54%) too low for metals' oxides. It orders only 24 of 35 clear pairs of films rightly, and wrongly makes nitride faster than silica in dilute HF, and Ge slower than Si in H₂O₂."], "members": [{"member": "SiF₃–NHSiH₃", "note": "Associative.", "ωB97M-V": 39.8, "PBE0-D3(BJ)": 37.3, "r²SCAN-D4": 33.6, "LC-ωPBE-D3(BJ)": 42.1, "ωB97M-V in C-PCM": 36.0}, {"member": "SiF₃–N(SiH₃)₂", "note": "Associative.", "ωB97M-V": 49.0, "PBE0-D3(BJ)": 41.7, "r²SCAN-D4": 34.6, "LC-ωPBE-D3(BJ)": 41.1, "ωB97M-V in C-PCM": 44.6}], "agreement": {"margin": 4.0, "all methods": {"on_each_member's_sign": {"agree": 2, "disagree": 0}, "on_each_pair's_order": {"agree": 0, "disagree": 0, "too_close_to_tell": 1}}, "PBE0-D3(BJ) against ωB97M-V": {"on_each_member's_sign": {"agree": 2, "disagree": 0}, "on_each_pair's_order": {"agree": 1, "disagree": 0}, "mean_difference": -4.9, "mean_absolute_difference_as_percent_of_the_mean_size": 11.0, "mean_absolute_difference_in_changes_between_members_as_percent_of_their_mean_size": 52.2}, "r²SCAN-D4 against ωB97M-V": {"on_each_member's_sign": {"agree": 2, "disagree": 0}, "on_each_pair's_order": {"agree": 0, "disagree": 0, "too_close_to_tell": 1}, "mean_difference": -10.3, "mean_absolute_difference_as_percent_of_the_mean_size": 23.2, "mean_absolute_difference_in_changes_between_members_as_percent_of_their_mean_size": 89.1}, "LC-ωPBE-D3(BJ) against ωB97M-V": {"on_each_member's_sign": {"agree": 2, "disagree": 0}, "on_each_pair's_order": {"agree": 0, "disagree": 0, "too_close_to_tell": 1}, "mean_difference": -2.8, "mean_absolute_difference_as_percent_of_the_mean_size": 11.5, "mean_absolute_difference_in_changes_between_members_as_percent_of_their_mean_size": 110.9}, "ωB97M-V in C-PCM against ωB97M-V": {"on_each_member's_sign": {"agree": 2, "disagree": 0}, "on_each_pair's_order": {"agree": 1, "disagree": 0}, "mean_difference": -4.1, "mean_absolute_difference_as_percent_of_the_mean_size": 9.2, "mean_absolute_difference_in_changes_between_members_as_percent_of_their_mean_size": 6.5}}}, {"quantity": "the path's highest free energy above the separate reactants at 25 °C, in kJ/mol", "methods_and_checks": ["Each cluster is a free molecule, whose name gives the bond that breaks after a dash, or as atoms 1 and 2 of its SMILES, and one step's rate isn't a film's etch rate. The functionals' values are def2-TZVPD single points by PySCF 2.15.1, in SMD water unless another continuum is named, on B3LYP-D4's structures, which a learned potential proposed, and with B3LYP-D4's vibrations. Any CCSD(T) is Psi4 1.11's DLPNO, with MP2's correction to the basis limit and ωB97M-V's solvation. The separate reactants are the cluster alone, and the etchant with its waters, each at 1 mol/L but for water, which is pure. Every method's barrier is along the path whose top is the lowest found by ωB97M-V, though it may start from a minimum beside that path, and every method's highest free energy is on that same path, which needn't be the lowest by the other methods. These calculations missed their check against measurements. ωB97M-V's barriers are 13 kJ/mol (17%) off on average for molecules in water, and order 49 of 53 clearly different pairs rightly, but its differences are about as far off as the measured ones are large. Against films' etch rates it's 27 kJ/mol (30%) off for Si, Ge and their compounds, and 44 (54%) too low for metals' oxides. It orders only 24 of 35 clear pairs of films rightly, and wrongly makes nitride faster than silica in dilute HF, and Ge slower than Si in H₂O₂."], "members": [{"member": "SiF₃–NHSiH₃", "ωB97M-V": 39.8, "PBE0-D3(BJ)": 37.3, "r²SCAN-D4": 33.6, "LC-ωPBE-D3(BJ)": 42.1, "ωB97M-V in C-PCM": 36.0}, {"member": "SiF₃–N(SiH₃)₂", "ωB97M-V": 36.7, "PBE0-D3(BJ)": 39.2, "r²SCAN-D4": 32.7, "LC-ωPBE-D3(BJ)": 41.1, "ωB97M-V in C-PCM": 37.7}], "agreement": {"margin": 4.0, "all methods": {"on_each_member's_sign": {"agree": 2, "disagree": 0}, "on_each_pair's_order": {"agree": 0, "disagree": 0, "too_close_to_tell": 1}}, "PBE0-D3(BJ) against ωB97M-V": {"on_each_member's_sign": {"agree": 2, "disagree": 0}, "on_each_pair's_order": {"agree": 0, "disagree": 0, "too_close_to_tell": 1}, "mean_difference": 0.0, "mean_absolute_difference_as_percent_of_the_mean_size": 6.5, "mean_absolute_difference_in_changes_between_members_as_percent_of_their_mean_size": null}, "r²SCAN-D4 against ωB97M-V": {"on_each_member's_sign": {"agree": 2, "disagree": 0}, "on_each_pair's_order": {"agree": 0, "disagree": 0, "too_close_to_tell": 1}, "mean_difference": -5.1, "mean_absolute_difference_as_percent_of_the_mean_size": 13.3, "mean_absolute_difference_in_changes_between_members_as_percent_of_their_mean_size": null}, "LC-ωPBE-D3(BJ) against ωB97M-V": {"on_each_member's_sign": {"agree": 2, "disagree": 0}, "on_each_pair's_order": {"agree": 0, "disagree": 0, "too_close_to_tell": 1}, "mean_difference": 3.35, "mean_absolute_difference_as_percent_of_the_mean_size": 8.8, "mean_absolute_difference_in_changes_between_members_as_percent_of_their_mean_size": null}, "ωB97M-V in C-PCM against ωB97M-V": {"on_each_member's_sign": {"agree": 2, "disagree": 0}, "on_each_pair's_order": {"agree": 0, "disagree": 0, "too_close_to_tell": 1}, "mean_difference": -1.4, "mean_absolute_difference_as_percent_of_the_mean_size": 6.3, "mean_absolute_difference_in_changes_between_members_as_percent_of_their_mean_size": null}}}]}